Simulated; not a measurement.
{"formula": "Mg3Ag7Ga2", "space_group": "I4/mmm", "property": "plasma frequency and Fermi velocity", "method": {"name": "r²SCAN", "program": "The DFT code and BoltzTraP2 26.3.1", "known_error": "In our tests on 28 metals, its plasma frequencies missed the measured ones by 13% in the median and were mostly too high, most of all in the magnets Fe and FeSn, at 1.7 and 2.6 times the measured."}, "notes": ["BoltzTraP2 interpolated the bands from 4645 irreducible k-points. The sums over the Fermi surface are at 300 K, without spin–orbit coupling. The plasma frequency is Drude's, unscreened. All electrons are taken to have one mean free path λ, which isn't calculated. Correlations that make electrons heavier are left out."], "caution": "The crystal's structure or ground state is in some doubt; see the notes after the results.", "values": {"plasma_frequency_eV": 7.22, "rms_fermi_velocity_1e5_m_per_s": 11.7, "resistivity_times_mean_free_path_1e-16_ohm_m2": 11.3, "lowest_plasma_frequency_eV": 7.09, "highest_plasma_frequency_eV": 7.29, "resistivity_times_mean_free_path_along_best_axis_1e-16_ohm_m2": 10.9, "resistivity_times_mean_free_path_along_worst_axis_1e-16_ohm_m2": 12.1}, "structure": {"cell": {"a": 4.347, "c": 21.812}, "sites": [["Mg", "2a", 0, 0, 0], ["Mg", "4e", 0, 0, 0.3328], ["Ag", "2b", 0, 0, 0.5], ["Ag", "4d", 0, 0.5, 0.25], ["Ag", "8g", 0, 0.5, 0.0862], ["Ga", "4e", 0, 0, 0.1684]], "relaxed_in": "r²SCAN", "starting_structure": "a guess, made by putting other elements into another crystal's structure, and relaxing or resizing it with learned potentials"}, "ground_state": {"method": "r²SCAN", "program": "dft", "energy_above_hull_meV_per_atom": 8, "magnetic_order": "none"}, "notes_on_the_results": {"notes": ["The plasma frequency is 7.29 eV in the ab plane and 7.09 along c, with a root mean square of 7.22. On their own k-mesh, these sums have 0.25 states per eV and atom at the Fermi level.", "The resistivity times λ is 10.9 × 10⁻¹⁶ Ω m² in the ab plane and 12.1 along c, with a harmonic mean of 11.3.", "The remaining notes are on the crystal's structure and ground state.", "Learned potentials relaxed some other structures of this formula and put them higher, and DFT didn't calculate them, so one may still be lower."]}, "run_times": {"this_property": ["r²SCAN single point with band energies (12 atoms, 243 k-points, bands at 60 k-points): 28 s on 4 vCPUs (Intel Xeon).", "r²SCAN single point with band energies, 15 runs (12 atoms, 243 k-points): from 13 s (bands at 108 k-points) to 51 s (bands at 929 k-points) on 16 vCPUs, summing to 7.3 min.", "BoltzTraP2, band interpolation and Boltzmann transport, 5 runs (12 atoms, 6 bands): from 10 s (60 irreducible k-points) to 26 s (1,624 irreducible k-points) on 4 vCPUs (AMD EPYC), summing to 68 s.", "BoltzTraP2, band interpolation and Boltzmann transport (12 atoms, 6 bands, 4,645 irreducible k-points): 1.8 min on 32 vCPUs (Intel Xeon).", "Together these used 3.0 vCPU-hours."]}}